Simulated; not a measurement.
{"formula": "CsSnH", "space_group": "P2_1/m", "property": "effective masses", "method": {"name": "r²SCAN+rVV10 without spin–orbit coupling or phonons, as the bare bands' conductivity masses, averaged over each edge's carriers at 300 K", "program": "The DFT code and BoltzTraP2 26.3.1", "known_error": "In our tests against HSE06 with spin–orbit coupling, r²SCAN's mean masses were 8% off for the electrons of 12 semiconductors and 13% off for the holes of nine, which were mostly too light."}, "notes": ["The layers lie in the ab plane.", "A carrier's mass is the harmonic mean over directions.", "The distance to the next band is the least at one k-point, among the states within 0.1 eV of the edge.", "Spin–orbit coupling on its heavy atoms can change the masses markedly.", "Coordinates of k are in the reciprocal axes of the conventional cell."], "caution": "The crystal's structure or ground state is in some doubt; see the notes after the results.", "values": {"electron_mass_mₑ": 0.22, "electron_masses_by_direction_mₑ": {"along b": 0.085, "at 8° from [101]": 0.74, "at 10° from [10−1]": 2.4}, "electron_mass_within_layers_mₑ": 0.16, "electron_density_of_states_mass_mₑ": 0.7, "effective_density_of_conduction_states_at_300_K_per_cm3": 1.5e+19, "conduction_bottom_at": "zone-boundary point k = (0, 0, 0.5)", "distance_to_the_next_conduction_band_eV": 0.76, "hole_mass_mₑ": 1.4, "hole_masses_by_direction_mₑ": {"along b": 0.92, "at 10° from the normal to the bc plane": 1.3, "at 10° from c": 3.3}, "hole_mass_within_layers_mₑ": 1.1, "hole_density_of_states_mass_mₑ": 1.7, "effective_density_of_valence_states_at_300_K_per_cm3": 5.5e+19, "valence_top_at": "zone-boundary point k = (0.5, 0, 0)", "distance_to_the_next_valence_band_eV": 0.53}, "structure": {"cell": {"a": 5.77, "b": 4.695, "c": 7.81, "beta": 110.78}, "sites": [["Cs", "2e", 0.1602, 0.25, 0.2959], ["Sn", "2e", 0.421, 0.25, 0.8743], ["H", "2e", 0.1212, 0.25, 0.8979]], "relaxed_in": "r²SCAN+rVV10", "starting_structure": "a guess, made by putting other elements into another crystal's structure, and relaxing or resizing it with learned potentials"}, "ground_state": {"method": "r²SCAN+rVV10", "program": "dft", "energy_above_hull_meV_per_atom": 0, "magnetic_order": "none"}, "notes_on_the_results": {"notes": ["The remaining notes are on the crystal's structure and ground state.", "At its size, the gap in r²SCAN+rVV10 is typically 20 to 40% too narrow, by our tests, and can be under half the real one."]}, "run_times": {"this_property": ["r²SCAN+rVV10 single point with band energies (6 atoms, 120 k-points, bands at 84 k-points): 12 s on 4 vCPUs (AMD EPYC).", "r²SCAN+rVV10 single point with band energies, 4 runs (6 atoms, 120 k-points): from 8 s (bands at 289 k-points) to 8 s (bands at 320 k-points) on 16 vCPUs (AMD EPYC), summing to 32 s.", "BoltzTraP2, band interpolation and Boltzmann transport (6 atoms, 2 bands, 586 irreducible k-points): 8 s on 4 vCPUs (AMD EPYC).", "Together these used 9.9 vCPU-minutes."]}}